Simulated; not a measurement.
{"formula": "Pt3AuAs8", "space_group": "R-3", "property": "orbital make-up of the electronic states", "method": {"name": "r²SCAN, with Löwdin's projections of the states", "program": "our DFT code", "known_error": "In our tests on 61 crystals, our DFT code and VASP agreed within 0.05 eV on a centre and 1 point on a share nine times in ten, but another choice of orbitals often changes a share by 10 to 60% of itself, and typically moves a centre by 0.1 eV, or by 0.3 for an early metal's d and 0.7 for a metal's p."}, "notes": ["Our DFT code projects the states on free atoms' orbitals, made orthogonal by Löwdin's method, and our own script averages over energy, so counts and shares are approximate.", "A shell's centre is the mean energy of the middle 80% of its filled states, over all its element's atoms, and its marks are the means around their 10% and 90% points. Its count includes its share of the bonds, so a formally empty shell has one too.", "Energies are from the Fermi level, and states are counted down to −12 eV, or −17 for As 4s and As 4p. A shell may have gaps between its marks, so its centre is a mean and needn't be a level. Weight in a distant band can pull a mark far out, and the centre too.", "Densities of states are of both spins, and are converged to about 5%, except beside narrow peaks and in dips. Those at the Fermi level are averaged over about 0.1 eV, so beside a steep edge they take in its tail.", "The rest of the states lies in shells that aren't named, such as most elements' outer s, or in no orbital, as between the atoms. Most metals' empty p shells aren't projected on, so their neighbours' counts and shares take in part of that weight.", "These states are calculated without spin–orbit coupling, which would split Au 5d and Pt 5d."], "structure": {"cell": {"a": 8.565, "c": 10.566}, "sites": [["Pt", "9d", 0.5, 0, 0.5], ["Au", "3b", 0, 0, 0.5], ["As", "6c", 0, 0, 0.1154], ["As", "18f", 0.0112, 0.2611, 0.3694]], "relaxed_in": "r²SCAN", "starting_structure": "a guess, made by putting other elements into a structure that a learned potential had relaxed, and scaling its cell"}, "values": {"filled_shells": {"Pt 5d": {"electrons_per_atom": 8.7, "centre_eV": -4.72, "lower_mark_eV": -6.7, "upper_mark_eV": -3.0}, "Au 5d": {"electrons_per_atom": 9.3, "centre_eV": -6.05, "lower_mark_eV": -7.2, "upper_mark_eV": -4.4}, "As 4s": {"electrons_per_atom": 1.7, "centre_eV": -11.67, "lower_mark_eV": -13.9, "upper_mark_eV": -5.3}, "As 4p": {"electrons_per_atom": 3.4, "centre_eV": -4.3, "lower_mark_eV": -8.2, "upper_mark_eV": -1.5}}, "states_at_the_fermi_level_per_eV_per_atom": 0.33, "mean_states_per_eV_per_atom_in_ranges_from_the_fermi_level": {"−1.5 to 0 eV": 0.19, "−0.3 to 0 eV": 0.23, "0 to 0.3 eV": 0.41, "0 to 1.5 eV": 0.37}, "shares_at_the_fermi_level_percent": {"As 4p": 52, "Pt 5d": 21, "As 4s": 16, "Au 5d": 8, "the rest": 4}, "states_at_the_fermi_level_per_eV_per_atom_of_its_element": {"Pt 5d": 0.28, "Au 5d": 0.31, "As 4s": 0.078, "As 4p": 0.26}}, "ground_state": {"method": "r²SCAN", "program": "our DFT code", "energy_above_hull_meV_per_atom": 32, "magnetic_order": "none"}, "notes_on_the_results": {"notes": ["Within 1.5 eV of the Fermi level the density of states, per eV and atom and averaged over about 0.1 eV, is highest (0.45) at +0.25 eV. Within 1.5 eV of the Fermi level it is lowest (0.011) at −0.65 eV."]}, "run_times": {"this_property": ["Our DFT code, r²SCAN single point with density of states (12 atoms, 6×6×6 k-mesh, 11×11×11 k-mesh for the density of states): 63 s on 16 vCPUs (Intel Xeon)."]}}